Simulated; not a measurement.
{"series": "Wet etching by HF₂⁻, with 3 further water molecules: M(OH)–M′ in a ten-atom cage, as on a (111) face", "what_changes": "the elements", "about": "These values are gathered from the members' own records, and the series may have further members that aren't given here. A pair of members is compared in the methods that have both. The methods disagree on it if two put it in opposite orders, each by more than any stated margin, and it's otherwise too close to tell if one is within that margin. Signs are counted likewise. A percentage is null where the mean size is within the margin. Agreement between methods doesn't show that they're right.", "quantities": [{"quantity": "the free-energy barrier at 25 °C, in kJ/mol, as the largest rise from the separate reactants, their complex or an intermediate", "methods_and_checks": ["Each cluster is a free molecule, whose name gives the bond that breaks after a dash, or as atoms 1 and 2 of its SMILES, and one step's rate isn't a film's etch rate. The functionals' values are def2-TZVPD single points by PySCF 2.15.1, in SMD water unless another continuum is named, on B3LYP-D4's structures, which a learned potential proposed, and with B3LYP-D4's vibrations. Any CCSD(T) is Psi4 1.11's DLPNO, with MP2's correction to the basis limit and ωB97M-V's solvation. The separate reactants are the cluster alone, and the etchant with its waters, each at 1 mol/L but for water, which is pure. Every method's barrier is along the path whose top is the lowest found by ωB97M-V, though it may start from a minimum beside that path, and every method's highest free energy is on that same path, which needn't be the lowest by the other methods. These calculations missed their check against measurements. ωB97M-V's barriers are 13 kJ/mol (17%) off on average for molecules in water, and order 49 of 53 clearly different pairs rightly, but its differences are about as far off as the measured ones are large. Against films' etch rates it's 27 kJ/mol (30%) off for Si, Ge and their compounds, and 44 (54%) too low for metals' oxides. It orders only 24 of 35 clear pairs of films rightly, and wrongly makes nitride faster than silica in dilute HF, and Ge slower than Si in H₂O₂."], "members": [{"member": "Si(OH)–Si at a corner of a ten-atom cage cut from silicon and capped with H, as on a (111) face", "note": "Associative.", "ωB97M-V": 83.5, "PBE0-D3(BJ)": 83.2, "r²SCAN-D4": 69.1, "LC-ωPBE-D3(BJ)": 101.8, "ωB97M-V in C-PCM": 79.3}, {"member": "Si(OH)–Ge at a corner of a ten-atom cage cut from silicon and capped with H, as on a (111) face, with Si elsewhere", "note": "Associative. Its record lists a doubt.", "ωB97M-V": 60.2, "PBE0-D3(BJ)": 71.3, "r²SCAN-D4": 57.6, "LC-ωPBE-D3(BJ)": 95.3, "ωB97M-V in C-PCM": 55.5}, {"member": "Ge(OH)–Si at a corner of a ten-atom cage cut from silicon and capped with H, as on a (111) face, with Si elsewhere", "note": "Direct. Its record lists a doubt.", "ωB97M-V": 154.9, "PBE0-D3(BJ)": 156.7, "r²SCAN-D4": 140.9, "LC-ωPBE-D3(BJ)": 177.5, "ωB97M-V in C-PCM": 157.9}, {"member": "Ge(OH)–Ge at a corner of a ten-atom cage cut from germanium and capped with H, as on a (111) face", "note": "Associative.", "ωB97M-V": 140.2, "PBE0-D3(BJ)": 140.3, "r²SCAN-D4": 128.1, "LC-ωPBE-D3(BJ)": 168.0, "ωB97M-V in C-PCM": 146.5}], "agreement": {"margin": 4.0, "all methods": {"on_each_member's_sign": {"agree": 4, "disagree": 0}, "on_each_pair's_order": {"agree": 6, "disagree": 0}}, "PBE0-D3(BJ) against ωB97M-V": {"on_each_member's_sign": {"agree": 4, "disagree": 0}, "on_each_pair's_order": {"agree": 6, "disagree": 0}, "mean_difference": 3.18, "mean_absolute_difference_as_percent_of_the_mean_size": 3.0, "mean_absolute_difference_in_changes_between_members_as_percent_of_their_mean_size": 10.5}, "r²SCAN-D4 against ωB97M-V": {"on_each_member's_sign": {"agree": 4, "disagree": 0}, "on_each_pair's_order": {"agree": 6, "disagree": 0}, "mean_difference": -10.8, "mean_absolute_difference_as_percent_of_the_mean_size": 9.8, "mean_absolute_difference_in_changes_between_members_as_percent_of_their_mean_size": 10.9}, "LC-ωPBE-D3(BJ) against ωB97M-V": {"on_each_member's_sign": {"agree": 4, "disagree": 0}, "on_each_pair's_order": {"agree": 6, "disagree": 0}, "mean_difference": 25.9, "mean_absolute_difference_as_percent_of_the_mean_size": 23.7, "mean_absolute_difference_in_changes_between_members_as_percent_of_their_mean_size": 16.3}, "ωB97M-V in C-PCM against ωB97M-V": {"on_each_member's_sign": {"agree": 4, "disagree": 0}, "on_each_pair's_order": {"agree": 6, "disagree": 0}, "mean_difference": 0.1, "mean_absolute_difference_as_percent_of_the_mean_size": 4.1, "mean_absolute_difference_in_changes_between_members_as_percent_of_their_mean_size": 11.8}}}, {"quantity": "the path's highest free energy above the separate reactants at 25 °C, in kJ/mol", "methods_and_checks": ["Each cluster is a free molecule, whose name gives the bond that breaks after a dash, or as atoms 1 and 2 of its SMILES, and one step's rate isn't a film's etch rate. The functionals' values are def2-TZVPD single points by PySCF 2.15.1, in SMD water unless another continuum is named, on B3LYP-D4's structures, which a learned potential proposed, and with B3LYP-D4's vibrations. Any CCSD(T) is Psi4 1.11's DLPNO, with MP2's correction to the basis limit and ωB97M-V's solvation. The separate reactants are the cluster alone, and the etchant with its waters, each at 1 mol/L but for water, which is pure. Every method's barrier is along the path whose top is the lowest found by ωB97M-V, though it may start from a minimum beside that path, and every method's highest free energy is on that same path, which needn't be the lowest by the other methods. These calculations missed their check against measurements. ωB97M-V's barriers are 13 kJ/mol (17%) off on average for molecules in water, and order 49 of 53 clearly different pairs rightly, but its differences are about as far off as the measured ones are large. Against films' etch rates it's 27 kJ/mol (30%) off for Si, Ge and their compounds, and 44 (54%) too low for metals' oxides. It orders only 24 of 35 clear pairs of films rightly, and wrongly makes nitride faster than silica in dilute HF, and Ge slower than Si in H₂O₂."], "members": [{"member": "Si(OH)–Si at a corner of a ten-atom cage cut from silicon and capped with H, as on a (111) face", "ωB97M-V": 83.5, "PBE0-D3(BJ)": 83.2, "r²SCAN-D4": 69.1, "LC-ωPBE-D3(BJ)": 101.8, "ωB97M-V in C-PCM": 79.3}, {"member": "Si(OH)–Ge at a corner of a ten-atom cage cut from silicon and capped with H, as on a (111) face, with Si elsewhere", "ωB97M-V": 60.2, "PBE0-D3(BJ)": 71.3, "r²SCAN-D4": 57.6, "LC-ωPBE-D3(BJ)": 95.3, "ωB97M-V in C-PCM": 55.5}, {"member": "Ge(OH)–Si at a corner of a ten-atom cage cut from silicon and capped with H, as on a (111) face, with Si elsewhere", "ωB97M-V": 154.9, "PBE0-D3(BJ)": 156.7, "r²SCAN-D4": 140.9, "LC-ωPBE-D3(BJ)": 177.5, "ωB97M-V in C-PCM": 157.9}, {"member": "Ge(OH)–Ge at a corner of a ten-atom cage cut from germanium and capped with H, as on a (111) face", "ωB97M-V": 140.2, "PBE0-D3(BJ)": 140.3, "r²SCAN-D4": 128.1, "LC-ωPBE-D3(BJ)": 168.0, "ωB97M-V in C-PCM": 146.5}], "agreement": {"margin": 4.0, "all methods": {"on_each_member's_sign": {"agree": 4, "disagree": 0}, "on_each_pair's_order": {"agree": 6, "disagree": 0}}, "PBE0-D3(BJ) against ωB97M-V": {"on_each_member's_sign": {"agree": 4, "disagree": 0}, "on_each_pair's_order": {"agree": 6, "disagree": 0}, "mean_difference": 3.18, "mean_absolute_difference_as_percent_of_the_mean_size": 3.0, "mean_absolute_difference_in_changes_between_members_as_percent_of_their_mean_size": 10.5}, "r²SCAN-D4 against ωB97M-V": {"on_each_member's_sign": {"agree": 4, "disagree": 0}, "on_each_pair's_order": {"agree": 6, "disagree": 0}, "mean_difference": -10.8, "mean_absolute_difference_as_percent_of_the_mean_size": 9.8, "mean_absolute_difference_in_changes_between_members_as_percent_of_their_mean_size": 10.9}, "LC-ωPBE-D3(BJ) against ωB97M-V": {"on_each_member's_sign": {"agree": 4, "disagree": 0}, "on_each_pair's_order": {"agree": 6, "disagree": 0}, "mean_difference": 25.9, "mean_absolute_difference_as_percent_of_the_mean_size": 23.7, "mean_absolute_difference_in_changes_between_members_as_percent_of_their_mean_size": 16.3}, "ωB97M-V in C-PCM against ωB97M-V": {"on_each_member's_sign": {"agree": 4, "disagree": 0}, "on_each_pair's_order": {"agree": 6, "disagree": 0}, "mean_difference": 0.1, "mean_absolute_difference_as_percent_of_the_mean_size": 4.1, "mean_absolute_difference_in_changes_between_members_as_percent_of_their_mean_size": 11.8}}}]}